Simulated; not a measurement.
{"material": "P6₃/mmc CuAlO₂(11-20) on Pmc2₁ ScAlN₂(100) [wurtzite (11-20)]", "family": "junctions of semiconductors and insulators", "design": {"substrate": "ScAlN2", "film": "CuAlO2 P6_3/mmc", "fit": 1}, "method": "One abrupt interface between two stoichiometric slabs in vacuum, at 0 K, with the film strained to the substrate. Indices are on the axes of each space group's standard setting. Each crystal was relaxed beforehand in r²SCAN+rVV10 in VASP. The learned potential PET-MAD ranked its faces and endings, and with D3 chose the arrangement, and but for magnetic metals and some other magnets set the film's thinning and inner displacements and each slab's far face, which DFT holds as they are. r²SCAN+rVV10 in our DFT code (PAW, 480 eV, dipole correction) relaxed up to 6 Å on each side of the interface, and the same atoms of each slab alone, for up to three pairs of endings. The values are those of the pair with the highest work of separation less the cost of its two cuts, which is the potential's less what the bare slabs gain in DFT. Band edges are those of the unstrained bulk crystals in HSE06, plus any spin–orbit shift from r²SCAN in VASP, lined up by the atoms' potentials in each slab's middle, and followed to the interface along any field there.", "check_against_measurements": {"summary": "The valence offsets were compared with published measurements on 103 pairs, whatever face was measured, and the conduction offsets on 40, many of them derived from measured gaps. They were 0.91 and 0.93 eV off (root mean square). Half of the valence offsets were within 0.38 eV, but 19 missed by over 1 eV, and the worst by 3.9 eV. Sorted afterwards, those with a face that is said to be made neutral by a partly filled plane, or with a warning of a field, did no better than predicting no change, and those with a gap of over 6 eV were about 1.2 eV off. The work and the dipole are unchecked. About a fifth of the library was added after this comparison: most of its magnets, ordered alloys and semimetals, every crystal of over 24 atoms, and those with Pr, Nd or a noble gas.", "properties": {"valence offset": {"bar": "missed, with a mean error in a change of 0.92 eV, against a bar of 0.35 and 1.76 for predicting no change", "least_change_taken_as_resolved": "0.95 eV"}, "conduction offset": {"bar": "missed, with a mean error in a change of 0.70 eV, against a bar of 0.35 and 1.42 for predicting no change", "least_change_taken_as_resolved": "0.95 eV"}}}, "warnings": ["Under this face, ScAlN₂'s ordered cell has planes with unlike shares of Sc and Al, where a random alloy's are alike. So its bare levels and the values belong to this ordering and ending, and needn't be the alloy's.", "ScAlN₂ is a small ordered cell, which stands for a crystal whose mixed atoms are usually disordered. Its gap and band edges may differ from a random one's by a few tenths of an eV.", "Nothing tests how far the two crystals would react in time, or whether this interface could be grown. Other faces, endings or oxygen contents can give very different values."], "caution": "Some of these results are doubtful; see the notes after them.", "substrate": {"formula": "ScAlN2", "space_group": "Pmc2_1", "lattice_lengths_A": [3.322, 5.916, 4.934], "face": "(100)", "cells_in_the_ending": 1, "outer_planes_before_relaxing": "Sc₂N₂, Al₂N₂ at 1.7 Å", "on_the_relaxed_bare_face": "each element's outermost atom lies at a depth of 0.0 Å for Sc, 0.1 Å for N and 1.7 Å for Al", "hse06_gap_eV": 4.21, "r2scan_rvv10_gap_without_spin_orbit_coupling_eV": 3.37, "spin_orbit_coupling_included": false, "bare_ionisation_energy_eV": 3.93, "bare_electron_affinity_eV": -0.28}, "film": {"formula": "CuAlO2", "space_group": "P6_3/mmc", "lattice_lengths_A": [2.834, 2.834, 11.297], "face": "(11-20)", "cells_in_the_ending": 1, "outer_planes_before_relaxing": "Cu₂Al₂O₄, Cu₂Al₂O₄ at 1.4 Å, Cu₂Al₂O₄ at 2.8 Å", "on_the_relaxed_bare_face": "each element's outermost atom lies at a depth of 0.0 Å for O, 0.1 Å for Cu and 0.2 Å for Al", "note": "The lattice lengths are the unstrained crystal's, and the bare levels the strained film's.", "hse06_gap_eV": 3.5, "r2scan_rvv10_gap_without_spin_orbit_coupling_eV": 2.26, "spin_orbit_coupling_included": true, "bare_ionisation_energy_eV": 5.5, "bare_electron_affinity_eV": 1.99}, "fit": "1 cell of CuAlO₂(11-20) on 2 of ScAlN₂(100), with [1-100] along [001], in 58.4 Å² and 200 atoms; the film is strained by +4.7% and +0.5% in the plane and −1.1% along its normal", "values": {"valence_offset_eV": 0.15, "conduction_offset_eV": -0.55, "work_of_separation_J_per_m2": 2.44, "shortest_distance_across_A": 1.85, "interface_dipole_eV": 1.72, "alignment": "straddling (type I), with the lower conduction edge in CuAlO₂ and the higher valence edge in CuAlO₂"}, "standard_errors": {}, "definitions": {"valence_offset_eV": "The film's valence edge less the substrate's.", "conduction_offset_eV": "The film's conduction edge less the substrate's.", "work_of_separation_J_per_m2": "The energy to part the interface into two relaxed slabs, with the film still strained.", "shortest_distance_across_A": "The shortest distance between an atom of the substrate and one of the film.", "interface_dipole_eV": "How far joining raises the film's levels against the substrate's, from where a common vacuum level puts them."}, "search": ["the learned potential PET-MAD, with D3's dispersion, relaxed 32 placings of 2 pairs of endings, and has a work of separation of 2.46 J/m² for this one", "ScAlN₂ ends, before relaxing and in one cell of its face, in Sc₂N₂, Al₂N₂ at 1.7 Å", "CuAlO₂ ends, before relaxing and in one cell of its face, in Cu₂Al₂O₄, Cu₂Al₂O₄ at 1.4 Å, Cu₂Al₂O₄ at 2.8 Å", "ScAlN₂'s indices are on its ordered cell's axes, and its (100) is the (11-20) face of its parent wurtzite"], "other_endings": ["in the same DFT with ScAlN₂ ending in Al₂N₂, Sc₂N₂ at 1.7 Å, which ranks 0.29 J/m² behind: valence offset +1.39 eV, conduction offset +0.68 eV, dipole +0.05 eV and work of separation 2.15 J/m², with a bare ionisation energy of 6.84 eV for ScAlN₂ and O–Al nearest across (its joined cell's furthest atom, of Cu, moved 1.00 Å; less sure, for the start of a reaction or of mixing)"], "bonding": "shortest distance across 1.85 Å (Cu–N, the film's atom first); contacts within 1.17 times their covalent radii and 0.7 Å of both atoms' shortest: Cu–N 3.4 per nm² at 1.85–1.86 Å, Al–N 3.4 per nm² at 1.93–1.94 Å, O–Sc 10.3 per nm² at 2.13–2.72 Å, Cu–Sc 1.7 per nm² at 3.38 Å", "structure": {"cell_A": [[4.934, 0.0, 0.0], [0.0, 11.831, 0.0], [0.0, 0.0, 50.4]], "symbols": "Al Al N N Sc Sc N N Al Al N N Sc Sc N N Al Al N N Sc Sc N N Al Al N N Sc Sc N N Al Al N N Sc Sc N N Al Al N N Sc Sc N N Al Al N N Sc Sc N N Al Al N N Sc Sc N N Al Al N N Sc Sc N N Al Al N N Sc Sc N N Al Al N N Sc Sc N N Al Al N N Sc Sc N N Cu Cu Al Al O O O O Cu Cu Al Al O O O O Cu Cu Al Al O O O O Cu Cu Al Al O O O O Cu Cu Al Al O O O O Cu Cu Al Al O O O O Cu Cu Al Al O O O O Cu Cu Al Al O O O O Cu Cu Al Al O O O O Cu Cu Al Al O O O O Cu Cu Al Al O O O O Cu Cu Al Al O O O O Cu Cu Al Al O O O O", "substrate_atoms": 96, "positions_from_the_learned_potential_A": [[2.63, 3.69, 7.05], [0.17, 2.23, 7.05], [4.38, 3.84, 6.74], [1.92, 2.08, 6.74], [4.92, 4.91, 8.36], [2.46, 1.0, 8.36], [2.13, 4.82, 8.44], [4.6, 1.1, 8.44], [2.55, 3.89, 10.1], [0.09, 2.03, 10.1], [4.44, 3.8, 10.04], [1.97, 2.11, 10.04], [4.93, 4.88, 11.72], [2.46, 1.04, 11.72], [2.16, 4.83, 11.72], [4.63, 1.09, 11.72], [2.56, 3.9, 13.38], [0.09, 2.01, 13.38], [4.44, 3.78, 13.38], [1.97, 2.13, 13.38], [4.93, 4.88, 15.05], [2.46, 1.04, 15.05], [2.16, 4.83, 15.05], [4.63, 1.09, 15.05], [2.56, 3.9, 16.71], [0.09, 2.01, 16.71], [4.44, 3.78, 16.71], [1.97, 2.13, 16.71], [4.93, 4.88, 18.37], [2.46, 1.04, 18.37], [2.16, 4.83, 18.37], [4.63, 1.09, 18.37], [2.56, 3.9, 20.03], [0.09, 2.01, 20.03], [4.44, 3.78, 20.03], [1.97, 2.13, 20.03], [0.01, 4.91, 21.66], [2.46, 1.04, 21.7], [2.17, 4.86, 21.63], [4.64, 1.09, 21.69], [2.59, 3.91, 23.25], [0.12, 2.05, 23.33], [4.49, 3.83, 23.35], [2.02, 2.14, 23.37], [4.92, 4.96, 24.99], [2.37, 1.05, 25.13], [2.2, 4.97, 24.74], [4.65, 1.12, 24.93], [2.63, 9.6, 7.05], [0.17, 8.14, 7.05], [4.38, 9.75, 6.74], [1.92, 8.0, 6.74], [4.92, 10.83, 8.36], [2.46, 6.92, 8.36], [2.13, 10.73, 8.44], [4.6, 7.02, 8.44], [2.55, 9.81, 10.1], [0.09, 7.94, 10.1], [4.44, 9.72, 10.04], [1.97, 8.03, 10.04], [4.93, 10.79, 11.72], [2.46, 6.95, 11.72], [2.16, 10.75, 11.72], [4.63, 7.0, 11.72], [2.56, 9.82, 13.38], [0.09, 7.93, 13.38], [4.44, 9.7, 13.38], [1.97, 8.05, 13.38], [4.93, 10.79, 15.05], [2.46, 6.95, 15.05], [2.16, 10.75, 15.05], [4.63, 7.0, 15.05], [2.56, 9.82, 16.71], [0.09, 7.93, 16.71], [4.44, 9.7, 16.71], [1.97, 8.05, 16.71], [4.93, 10.79, 18.37], [2.46, 6.95, 18.37], [2.16, 10.75, 18.37], [4.63, 7.0, 18.37], [2.56, 9.82, 20.03], [0.09, 7.93, 20.03], [4.44, 9.7, 20.03], [1.97, 8.05, 20.03], [4.91, 10.8, 21.69], [2.45, 6.98, 21.72], [2.14, 10.75, 21.64], [4.61, 7.03, 21.7], [2.47, 9.83, 23.29], [0.04, 7.96, 23.36], [4.36, 9.75, 23.41], [1.92, 8.06, 23.41], [4.78, 10.87, 25.05], [2.37, 6.99, 25.14], [1.92, 10.88, 24.78], [4.56, 6.99, 24.95], [3.36, 10.25, 43.56], [1.26, 4.33, 43.56], [4.78, 1.38, 43.43], [4.77, 7.29, 43.43], [3.34, 0.35, 43.66], [1.28, 2.4, 43.66], [1.27, 6.26, 43.66], [3.34, 8.32, 43.66], [0.71, 10.25, 42.17], [3.9, 4.34, 42.17], [2.31, 1.38, 42.37], [2.31, 7.29, 42.37], [0.73, 0.34, 42.24], [3.88, 2.42, 42.24], [3.88, 6.25, 42.24], [0.74, 8.33, 42.24], [3.16, 10.25, 40.85], [1.46, 4.34, 40.85], [4.77, 1.38, 40.78], [4.77, 7.29, 40.78], [3.15, 0.38, 40.85], [1.46, 2.38, 40.85], [1.46, 6.29, 40.85], [3.15, 8.29, 40.85], [0.66, 10.25, 39.43], [3.95, 4.34, 39.43], [2.31, 1.38, 39.46], [2.31, 7.3, 39.46], [0.67, 0.36, 39.43], [3.95, 2.39, 39.42], [3.95, 6.28, 39.43], [0.67, 8.31, 39.43], [3.13, 10.25, 38.03], [1.49, 4.34, 38.03], [4.78, 1.38, 38.03], [4.77, 7.29, 38.03], [3.13, 0.36, 38.03], [1.49, 2.39, 38.03], [1.48, 6.28, 38.03], [3.13, 8.31, 38.03], [0.66, 10.25, 36.63], [3.95, 4.34, 36.63], [2.31, 1.38, 36.63], [2.31, 7.29, 36.63], [0.66, 0.36, 36.63], [3.95, 2.39, 36.63], [3.95, 6.28, 36.63], [0.66, 8.31, 36.63], [3.13, 10.25, 35.23], [1.49, 4.34, 35.23], [4.78, 1.38, 35.23], [4.77, 7.29, 35.23], [3.13, 0.36, 35.23], [1.49, 2.39, 35.23], [1.48, 6.28, 35.23], [3.13, 8.31, 35.23], [0.66, 10.25, 33.83], [3.95, 4.34, 33.83], [2.31, 1.38, 33.83], [2.31, 7.29, 33.83], [0.66, 0.36, 33.83], [3.95, 2.39, 33.83], [3.95, 6.28, 33.83], [0.66, 8.31, 33.83], [3.13, 10.25, 32.43], [1.49, 4.34, 32.43], [4.78, 1.38, 32.43], [4.77, 7.29, 32.43], [3.13, 0.36, 32.43], [1.49, 2.39, 32.42], [1.48, 6.28, 32.43], [3.13, 8.31, 32.43], [0.66, 10.25, 31.03], [3.96, 4.33, 31.02], [2.32, 1.38, 31.02], [2.29, 7.29, 31.02], [0.68, 0.37, 31.02], [3.97, 2.39, 31.01], [3.93, 6.28, 31.02], [0.65, 8.3, 31.02], [3.14, 10.24, 29.67], [1.48, 4.32, 29.64], [4.81, 1.38, 29.63], [4.73, 7.29, 29.63], [3.17, 0.36, 29.65], [1.52, 2.36, 29.59], [1.44, 6.28, 29.63], [3.1, 8.28, 29.62], [0.66, 10.25, 28.28], [3.93, 4.33, 28.22], [2.37, 1.26, 28.2], [2.24, 7.27, 28.2], [0.71, 0.31, 28.21], [4.0, 2.42, 28.17], [3.89, 6.24, 28.18], [0.6, 8.36, 28.22], [2.41, 9.77, 26.15], [2.13, 3.78, 26.13], [4.79, 1.37, 26.84], [4.73, 7.34, 26.85], [3.31, 0.3, 26.94], [1.52, 2.18, 26.81], [1.33, 6.39, 26.88], [3.12, 8.24, 26.87]], "relaxed_positions_A": [[2.63, 3.69, 7.05], [0.17, 2.23, 7.05], [4.38, 3.84, 6.74], [1.92, 2.08, 6.74], [4.92, 4.91, 8.36], [2.46, 1.0, 8.36], [2.13, 4.82, 8.44], [4.6, 1.1, 8.44], [2.55, 3.89, 10.1], [0.09, 2.03, 10.1], [4.44, 3.8, 10.04], [1.97, 2.11, 10.04], [4.93, 4.88, 11.72], [2.46, 1.04, 11.72], [2.16, 4.83, 11.72], [4.63, 1.09, 11.72], [2.56, 3.9, 13.38], [0.09, 2.01, 13.38], [4.44, 3.78, 13.38], [1.97, 2.13, 13.38], [4.93, 4.88, 15.05], [2.46, 1.04, 15.05], [2.16, 4.83, 15.05], [4.63, 1.09, 15.05], [2.56, 3.9, 16.71], [0.09, 2.01, 16.71], [4.44, 3.78, 16.71], [1.97, 2.13, 16.71], [4.93, 4.88, 18.37], [2.46, 1.04, 18.37], [2.16, 4.83, 18.37], [4.63, 1.09, 18.37], [2.56, 3.9, 20.03], [0.09, 2.01, 20.03], [4.44, 3.78, 20.03], [1.97, 2.13, 20.03], [0.01, 4.91, 21.67], [2.46, 1.04, 21.7], [2.16, 4.85, 21.63], [4.63, 1.09, 21.69], [2.6, 3.92, 23.25], [0.13, 2.05, 23.33], [4.49, 3.84, 23.37], [2.02, 2.15, 23.37], [4.92, 4.96, 25.02], [2.35, 1.05, 25.14], [2.17, 4.98, 24.72], [4.66, 1.12, 24.94], [2.63, 9.6, 7.05], [0.17, 8.14, 7.05], [4.38, 9.75, 6.74], [1.92, 8.0, 6.74], [4.92, 10.83, 8.36], [2.46, 6.92, 8.36], [2.13, 10.73, 8.44], [4.6, 7.02, 8.44], [2.55, 9.81, 10.1], [0.09, 7.94, 10.1], [4.44, 9.72, 10.04], [1.97, 8.03, 10.04], [4.93, 10.79, 11.72], [2.46, 6.95, 11.72], [2.16, 10.75, 11.72], [4.63, 7.0, 11.72], [2.56, 9.82, 13.38], [0.09, 7.93, 13.38], [4.44, 9.7, 13.38], [1.97, 8.05, 13.38], [4.93, 10.79, 15.05], [2.46, 6.95, 15.05], [2.16, 10.75, 15.05], [4.63, 7.0, 15.05], [2.56, 9.82, 16.71], [0.09, 7.93, 16.71], [4.44, 9.7, 16.71], [1.97, 8.05, 16.71], [4.93, 10.79, 18.37], [2.46, 6.95, 18.37], [2.16, 10.75, 18.37], [4.63, 7.0, 18.37], [2.56, 9.82, 20.03], [0.09, 7.93, 20.03], [4.44, 9.7, 20.03], [1.97, 8.05, 20.03], [4.91, 10.81, 21.7], [2.44, 6.97, 21.72], [2.13, 10.75, 21.64], [4.6, 7.02, 21.7], [2.47, 9.84, 23.28], [0.03, 7.96, 23.35], [4.35, 9.75, 23.41], [1.91, 8.06, 23.4], [4.77, 10.85, 25.06], [2.35, 7.01, 25.14], [1.9, 10.88, 24.76], [4.56, 6.99, 24.95], [3.35, 10.25, 43.55], [1.24, 4.34, 43.55], [4.76, 1.38, 43.42], [4.76, 7.3, 43.42], [3.33, 0.35, 43.65], [1.26, 2.41, 43.66], [1.26, 6.27, 43.65], [3.33, 8.32, 43.66], [0.7, 10.26, 42.16], [3.89, 4.34, 42.16], [2.29, 1.38, 42.37], [2.29, 7.3, 42.37], [0.72, 0.34, 42.23], [3.87, 2.42, 42.23], [3.87, 6.26, 42.23], [0.72, 8.34, 42.23], [3.14, 10.26, 40.84], [1.44, 4.34, 40.84], [4.76, 1.38, 40.78], [4.76, 7.3, 40.78], [3.14, 0.38, 40.85], [1.45, 2.38, 40.85], [1.45, 6.3, 40.85], [3.14, 8.3, 40.85], [0.65, 10.26, 39.42], [3.94, 4.34, 39.42], [2.29, 1.38, 39.45], [2.29, 7.3, 39.45], [0.65, 0.37, 39.42], [3.94, 2.39, 39.42], [3.93, 6.29, 39.42], [0.65, 8.31, 39.42], [3.11, 10.26, 38.03], [1.47, 4.34, 38.02], [4.76, 1.38, 38.02], [4.76, 7.3, 38.02], [3.11, 0.37, 38.02], [1.47, 2.39, 38.02], [1.47, 6.28, 38.02], [3.12, 8.31, 38.02], [0.65, 10.26, 36.62], [3.94, 4.34, 36.62], [2.3, 1.38, 36.62], [2.29, 7.3, 36.62], [0.65, 0.37, 36.62], [3.94, 2.39, 36.62], [3.94, 6.28, 36.62], [0.65, 8.31, 36.62], [3.11, 10.26, 35.22], [1.47, 4.34, 35.22], [4.76, 1.38, 35.22], [4.76, 7.3, 35.22], [3.11, 0.37, 35.22], [1.47, 2.39, 35.22], [1.47, 6.28, 35.22], [3.12, 8.31, 35.22], [0.65, 10.26, 33.82], [3.94, 4.34, 33.82], [2.3, 1.38, 33.82], [2.29, 7.3, 33.82], [0.65, 0.37, 33.82], [3.94, 2.39, 33.82], [3.94, 6.28, 33.82], [0.65, 8.31, 33.82], [3.11, 10.26, 32.42], [1.47, 4.34, 32.42], [4.76, 1.38, 32.42], [4.76, 7.3, 32.42], [3.11, 0.37, 32.42], [1.47, 2.39, 32.42], [1.47, 6.28, 32.42], [3.12, 8.31, 32.42], [0.65, 10.25, 31.03], [3.94, 4.34, 31.02], [2.31, 1.38, 31.01], [2.28, 7.29, 31.02], [0.67, 0.37, 31.02], [3.96, 2.4, 31.01], [3.92, 6.28, 31.02], [0.63, 8.3, 31.02], [3.12, 10.24, 29.66], [1.47, 4.32, 29.64], [4.8, 1.38, 29.62], [4.72, 7.29, 29.62], [3.16, 0.37, 29.65], [1.5, 2.37, 29.59], [1.43, 6.28, 29.63], [3.09, 8.29, 29.62], [0.65, 10.25, 28.28], [3.91, 4.34, 28.22], [2.36, 1.27, 28.19], [2.23, 7.26, 28.19], [0.7, 0.32, 28.21], [3.98, 2.42, 28.18], [3.88, 6.25, 28.18], [0.59, 8.36, 28.23], [2.36, 9.81, 26.21], [2.19, 3.82, 26.17], [4.78, 1.37, 26.84], [4.72, 7.34, 26.85], [3.29, 0.31, 26.94], [1.51, 2.2, 26.8], [1.31, 6.38, 26.88], [3.11, 8.25, 26.87]], "largest_force_eV_per_A": 0.016}, "notes_on_the_results": {"warnings": ["The crystals have begun to react or mix, and the values include that. These atoms have lost at least half of their shortest bonds to their own crystal, and are bonded to the other: 2 Cu of CuAlO₂ (from O to N)."]}, "run_times": ["structure search with the learned potential PET-MAD and D3 (200 atoms): 403 s on 16 vCPUs (Intel Xeon).", "r²SCAN+rVV10 potentials and edges of a bulk crystal in our DFT code, 2 runs (8 atoms): 4 to 6 s each on 16 vCPUs (AMD EPYC, Intel Xeon).", "HSE06 band edges of a bulk crystal in our DFT code, 2 runs (8 atoms): 5 to 10 s each on 16 vCPUs (AMD EPYC, Intel Xeon).", "r²SCAN+rVV10 relaxation of a slab in our DFT code, 5 runs (96 to 200 atoms): 68 to 777 s each on 16 vCPUs (AMD EPYC, Intel Xeon).", "r²SCAN+rVV10 single point of a slab in our DFT code, 5 runs (96 to 200 atoms): 45 to 301 s each on 16 vCPUs (AMD EPYC, Intel Xeon)."]}